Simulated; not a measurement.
{"title": "Ordered monolayers of R–SH (R = undecyl) on bare wurtzite ZnO(10-10)", "method": "Plane-wave PAW DFT in VASP 6.6.1, at 0 K with no vibrations. rev-vdW-DF2 relaxed the structures, and r²SCAN+rVV10, optB88-vdW and BEEF-vdW are single points on those. The three vdW-DFs use VASP's recommended PAW datasets at 500 eV, and r²SCAN+rVV10 harder ones at 600 eV. The single points have real-space projectors, a dipole correction and on a metal a finer mesh of k-points than the relaxations. Smearing is Gaussian, of 0.15 eV on a metal and otherwise 0.03, and energies are extrapolated to none. At each density, rigid molecules with extended chains were packed from random starts, the learned potential PET-MAD-S with D3 relaxed and varied the best of those, and DFT relaxed the lowest few. The free molecule is the lowest of up to four conformers, with its chain extended. A second search on the potential began from the lowest arrangements of the heads and their protons that it had found with ethyl tails.", "known_errors": "This kind of calculation missed our marks against measured monolayers, each of which was compared at its measured density, or else at the one with the lowest energy per molecule. For 33 layers the change of work function was off by 0.5 to 0.6 eV (69 to 87%, by the functional), mostly too negative, which is about as poor as guessing one value. Only 8 of those were measured from a clean face, and there rev-vdW-DF2 was off by 0.4 eV (56%). The tilts of 22 were off by 23° (109%), mostly too large. The thicknesses of 13 were off by 18%, and the densities of 18 by 19%, both mostly too small. The energies are unchecked. A second, harder search of 55 random layers found a packing over 0.1 eV lower for 3 of them, by up to 0.3 eV (16%). It moved their changes of work function, which depend strongly on the packing, by about 0.14 eV (12%) on average, and by up to 1.6 eV. Finer k-points moved 16 layers' energies by at most 0.02 eV (0.3% on average). The layer is a perfect crystal with at most three molecules in its cell, on a flat face. So small a cell can space the heads unevenly, which overstates a layer's crowding. A real layer has disordered chains, domains and pinholes, and may rebuild the face, as thiolates do on Cu, Ag and Au by binding adatoms. The search started from the stated form of the head, with acidic protons free to move, so another form may be lower. No barrier to forming the layer, or to its falling apart, was calculated. The energies leave out the entropy that a gas loses on binding, and any solvent, so they don't by themselves say which density forms. ", "face": {"name": "bare wurtzite ZnO(10-10)", "made": "The slab was cut from the bulk crystal, with 4 bilayers, of which the lowest 2 are held. Its back is bare and relaxed. It keeps the lattice constants of r²SCAN+rVV10, and was relaxed again in each layer's own cell."}, "molecule": {"formula": "C₁₁H₂₄S", "smiles": "SCCCCCCCCCCC", "R": "undecyl"}, "equation": "R–SH → RS* + H*", "notation": "* marks what is on the face, and a negative energy is downhill from the clean face and the gas. The H* is on one of the face's anions. A tilt is from the face's normal, and the thickness runs from the clean face's highest atom to each molecule's highest, both other than H, and is averaged over the cell's molecules. The change of work function is that of the vacuum level over the face, against that under the slab. It leaves out band bending.", "layers": [{"molecules_per_nm²": 4.47, "area_per_molecule_Å²": 22.3, "molecules_in_the_cell": 3, "k_points": "2×2", "energy_of_the_equation_per_molecule_eV": {"rev-vdW-DF2": -2.58, "r²SCAN+rVV10": -2.73, "optB88-vdW": -3.01, "BEEF-vdW": -2.2}, "energy_per_area_in_rev-vdW-DF2_eV_per_nm²": -11.5, "change_of_work_function_eV": {"rev-vdW-DF2": -0.83, "r²SCAN+rVV10": -0.76, "optB88-vdW": -0.83, "BEEF-vdW": -0.71}, "tilt_of_each_tail_degrees": [38, 39, 37], "thickness_Å": 13.1, "gauche_bonds_within_the_cell's_tails": 0, "each_molecule's_bonds_to_the_face_Å": ["S–Zn 2.27", "S–Zn 2.43, S–Zn 2.52", "S–Zn 2.31, S–Zn 2.50"], "packings_relaxed_with_the_potential": 477, "DFT's_other_packings_above_it_eV_per_molecule": [0.01, 0.04]}, {"molecules_per_nm²": 3.98, "area_per_molecule_Å²": 25.1, "molecules_in_the_cell": 2, "k_points": "2×3", "energy_of_the_equation_per_molecule_eV": {"rev-vdW-DF2": -2.67, "r²SCAN+rVV10": -2.84, "optB88-vdW": -3.11, "BEEF-vdW": -2.28}, "energy_per_area_in_rev-vdW-DF2_eV_per_nm²": -10.6, "change_of_work_function_eV": {"rev-vdW-DF2": -0.8, "r²SCAN+rVV10": -0.7, "optB88-vdW": -0.79, "BEEF-vdW": -0.67}, "tilt_of_each_tail_degrees": [47, 45], "thickness_Å": 11.8, "gauche_bonds_within_the_cell's_tails": 0, "each_molecule's_bonds_to_the_face_Å": ["S–Zn 2.36, S–Zn 2.39", "S–Zn 2.27"], "packings_relaxed_with_the_potential": 442, "DFT's_other_packings_above_it_eV_per_molecule": [0.08, 0.09, 0.11]}, {"molecules_per_nm²": 2.98, "area_per_molecule_Å²": 33.5, "molecules_in_the_cell": 1, "k_points": "3×3", "energy_of_the_equation_per_molecule_eV": {"rev-vdW-DF2": -2.73, "r²SCAN+rVV10": -2.92, "optB88-vdW": -3.16, "BEEF-vdW": -2.37}, "energy_per_area_in_rev-vdW-DF2_eV_per_nm²": -8.2, "change_of_work_function_eV": {"rev-vdW-DF2": -1.15, "r²SCAN+rVV10": -1.11, "optB88-vdW": -1.15, "BEEF-vdW": -1.07}, "tilt_of_each_tail_degrees": [59], "thickness_Å": 9.4, "gauche_bonds_within_the_cell's_tails": 0, "each_molecule's_bonds_to_the_face_Å": ["S–Zn 2.36, S–Zn 2.48"], "packings_relaxed_with_the_potential": 224, "DFT's_other_packings_above_it_eV_per_molecule": [0.09, 0.12]}], "between_the_densities": {"molecules_per_nm²_with_the_lowest_energy_per_molecule": {"rev-vdW-DF2": 2.98, "r²SCAN+rVV10": 2.98, "optB88-vdW": 2.98, "BEEF-vdW": 2.98}, "one_density_is_within_0.05_eV_of_the_lowest_in_every_method": true, "energy_of_each_added_molecule_eV": {"from 2.98 to 3.98 per nm²": {"rev-vdW-DF2": -2.5, "r²SCAN+rVV10": -2.6, "optB88-vdW": -3.0, "BEEF-vdW": -2.0}, "from 3.98 to 4.47 per nm²": {"rev-vdW-DF2": -1.8, "r²SCAN+rVV10": -1.9, "optB88-vdW": -2.2, "BEEF-vdW": -1.6}}, "note": "An added molecule's energy is a small difference between two layers, which magnifies their errors several times."}, "structure_of_one_layer": {"molecules_per_nm²": 4.47, "cell_Å": [[-6.451, 5.196, 0.0], [-6.451, -5.196, 0.0], [0.0, 0.0, 42.0]], "atoms_Å": ["Zn -1.62 0.16 1.34 held", "O -8.07 1.97 1.00 held", "Zn -9.68 2.58 1.82 held", "O -3.23 -0.66 1.96 held", "Zn -3.23 -0.02 3.88 held", "O -9.67 1.94 3.77 held", "Zn -8.06 2.56 4.68 held", "O -1.61 -0.67 4.76 held", "Zn -1.62 -0.03 6.64", "O -8.07 1.95 6.60", "Zn -9.70 2.54 7.58", "O -3.23 -0.65 7.62", "Zn -3.26 -0.03 9.47", "O -9.74 1.92 9.43", "Zn -8.11 2.43 10.52", "O -1.57 -0.70 10.32", "Zn -11.30 0.16 1.34 held", "O -4.84 1.97 1.00 held", "Zn -6.45 2.58 1.82 held", "O -6.46 4.54 1.96 held", "Zn -6.45 5.18 3.88 held", "O -6.45 1.94 3.77 held", "Zn -4.84 2.56 4.68 held", "O -11.29 -0.67 4.76 held", "Zn -11.27 -0.04 6.64", "O -4.82 1.96 6.63", "Zn -6.46 2.51 7.61", "O -6.45 4.50 7.55", "Zn -6.40 5.22 9.34", "O -6.47 1.94 9.53", "Zn -4.82 2.41 10.64", "O -11.31 -0.75 10.41", "Zn -8.07 0.16 1.34 held", "O -8.07 -3.22 1.00 held", "Zn -3.23 2.58 1.82 held", "O -9.68 -0.66 1.96 held", "Zn -9.68 -0.02 3.88 held", "O -3.22 1.94 3.77 held", "Zn -8.06 -2.64 4.68 held", "O -8.06 -0.67 4.76 held", "Zn -8.08 -0.04 6.65", "O -8.07 -3.24 6.61", "Zn -3.21 2.54 7.65", "O -9.69 -0.68 7.62", "Zn -9.60 -0.05 9.50", "O -3.18 1.94 9.59", "Zn -7.94 -2.59 10.53", "O -8.07 -0.69 10.47", "Zn -4.84 0.16 1.34 held", "O -4.84 -3.22 1.00 held", "Zn -6.45 -2.62 1.82 held", "O -6.46 -0.66 1.96 held", "Zn -6.45 -0.02 3.88 held", "O -6.45 -3.26 3.77 held", "Zn -4.84 -2.64 4.68 held", "O -4.84 -0.67 4.76 held", "Zn -4.83 -0.02 6.64", "O -4.85 -3.26 6.57", "Zn -6.43 -2.61 7.57", "O -6.45 -0.63 7.59", "Zn -6.54 -0.07 9.50", "O -6.35 -3.23 9.43", "Zn -4.76 -2.77 10.77", "O -4.85 -0.73 10.46", "S -5.40 1.47 12.62", "C -3.96 0.98 13.67", "C -4.49 0.04 14.76", "C -3.40 -0.48 15.70", "C -3.97 -1.41 16.77", "C -2.91 -1.98 17.72", "C -3.48 -2.93 18.77", "C -2.43 -3.48 19.73", "C -3.00 -4.42 20.78", "C -1.96 -4.96 21.76", "C -2.55 -5.90 22.82", "C -1.50 -6.42 23.80", "H -3.19 0.48 13.06", "H -3.51 1.89 14.12", "H -5.27 0.56 15.34", "H -4.98 -0.82 14.26", "H -2.88 0.37 16.19", "H -2.64 -1.02 15.11", "H -4.49 -2.25 16.27", "H -4.74 -0.88 17.36", "H -2.13 -2.51 17.13", "H -2.38 -1.14 18.22", "H -3.99 -3.77 18.26", "H -4.26 -2.40 19.35", "H -1.65 -4.02 19.15", "H -1.91 -2.64 20.23", "H -3.80 -3.90 21.34", "H -3.50 -5.27 20.28", "H -1.46 -4.10 22.27", "H -1.17 -5.49 21.20", "H -3.35 -5.37 23.37", "H -3.04 -6.75 22.31", "H -1.94 -7.11 24.54", "H -0.70 -6.96 23.27", "H -1.03 -5.59 24.36", "S -6.60 -3.80 12.15", "C -6.51 -3.88 13.99", "C -6.26 -5.31 14.45", "C -6.02 -5.42 15.96", "C -5.67 -6.84 16.42", "C -5.45 -6.94 17.93", "C -5.09 -8.35 18.40", "C -4.90 -8.45 19.92", "C -4.56 -9.86 20.39", "C -4.38 -9.99 21.91", "C -4.07 -11.42 22.35", "C -3.89 -11.57 23.86", "H -5.70 -3.20 14.30", "H -7.46 -3.49 14.39", "H -7.10 -5.95 14.15", "H -5.38 -5.72 13.92", "H -6.92 -5.07 16.50", "H -5.20 -4.73 16.25", "H -4.76 -7.18 15.88", "H -6.48 -7.53 16.11", "H -4.64 -6.24 18.23", "H -6.36 -6.60 18.45", "H -4.16 -8.69 17.89", "H -5.88 -9.05 18.09", "H -4.10 -7.75 20.24", "H -5.82 -8.10 20.42", "H -5.37 -10.55 20.07", "H -3.64 -10.21 19.88", "H -5.30 -9.63 22.42", "H -3.57 -9.32 22.24", "H -4.89 -12.08 22.01", "H -3.17 -11.77 21.83", "H -3.68 -12.61 24.14", "H -3.06 -10.94 24.22", "H -4.80 -11.26 24.40", "S -2.91 -2.71 12.46", "C -2.74 -4.41 13.15", "C -2.28 -4.38 14.60", "C -2.00 -5.79 15.12", "C -1.71 -5.83 16.62", "C -1.40 -7.23 17.13", "C -1.21 -7.30 18.64", "C -0.90 -8.70 19.16", "C -0.73 -8.77 20.67", "C -0.44 -10.17 21.19", "C -0.26 -10.23 22.71", "C -0.02 -11.65 23.23", "H -3.73 -4.91 13.07", "H -2.04 -4.98 12.52", "H -1.37 -3.76 14.67", "H -3.05 -3.89 15.23", "H -1.14 -6.21 14.56", "H -2.87 -6.44 14.90", "H -2.58 -5.42 17.16", "H -0.86 -5.16 16.85", "H -2.23 -7.91 16.84", "H -0.49 -7.61 16.63", "H -2.12 -6.91 19.15", "H -0.39 -6.61 18.94", "H -1.72 -9.39 18.85", "H 0.01 -9.08 18.66", "H 0.09 -8.09 20.97", "H -1.64 -8.38 21.16", "H 0.47 -10.57 20.70", "H -1.26 -10.85 20.90", "H 0.59 -9.58 23.00", "H -1.15 -9.80 23.20", "H 0.10 -11.67 24.32", "H -0.87 -12.30 22.98", "H 0.88 -12.09 22.78", "H -1.42 -0.29 11.22", "H -11.47 -0.33 11.29", "H -4.99 -0.21 11.32"]}, "run_times": ["rev-vdW-DF2 relaxation of a molecule in VASP, with the learned potential PET-MAD-S choosing the steps, 2 runs (36 atoms): 299 to 651 s each on 32 vCPUs (AMD EPYC).", "single points of a molecule in VASP, in rev-vdW-DF2, optB88-vdW, BEEF-vdW (36 atoms): 422 s on 32 vCPUs (AMD EPYC).", "single points of a molecule in VASP, in r²SCAN+rVV10 (36 atoms): 440 s on 32 vCPUs (AMD EPYC).", "search over packings with the learned potential PET-MAD-S and D3, 12 runs (66 to 172 atoms): 388 to 1,617 s each on 32 vCPUs (AMD EPYC, Intel Xeon).", "rev-vdW-DF2 relaxation in VASP, with the learned potential PET-MAD-S choosing the steps, 13 runs (64 to 172 atoms): 258 to 2,232 s each on 32 vCPUs (AMD EPYC, Intel Xeon).", "single points in VASP, in rev-vdW-DF2, optB88-vdW, BEEF-vdW, 4 runs (64 to 172 atoms): 501 to 1,566 s each on 32 vCPUs (AMD EPYC, Intel Xeon).", "single points in VASP, in r²SCAN+rVV10, 6 runs (32 to 172 atoms): 676 to 1,514 s each on 32 vCPUs (AMD EPYC, Intel Xeon).", "single points in VASP, in rev-vdW-DF2, with spin, 3 runs (68 to 172 atoms): 400 to 1,367 s each on 32 vCPUs (AMD EPYC, Intel Xeon).", "rev-vdW-DF2 relaxation in VASP, with the learned potential PET-MAD-S choosing the steps, 5 runs (32 to 48 atoms): 331 to 637 s each on 16 vCPUs (AMD EPYC, Intel Xeon).", "single points in VASP, in rev-vdW-DF2, optB88-vdW, BEEF-vdW, 2 runs (32 to 48 atoms): 844 to 1,157 s each on 16 vCPUs (AMD EPYC, Intel Xeon).", "search over packings with the learned potential PET-MAD-S and D3, 6 runs (41 to 68 atoms): 111 to 455 s each on 16 vCPUs (AMD EPYC, Intel Xeon)."]}